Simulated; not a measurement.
{"property": "local vibrational modes of a defect", "host": "quartz-type GeO₂", "formula": "GeO2", "defect": "Si on a site of Ge", "symbol": "Si_Ge", "charge": "0", "space_group_of_the_host": "P3_121", "series": ["Local modes of an atom on a site of Ge in quartz-type GeO₂", "Local modes of Si_Ge in quartz-type GeO₂, by charge", "Local modes of Si_Ge(0) across hosts"], "method": "Every value is calculated by DFT, and not measured, in the plane-wave PAW program VASP 6.6.1, and is in the meta-GGA r²SCAN unless it's under another method's name. The cell has 72 sites, on the lattice of r²SCAN in our DFT code, with one mean-value k-point, a cutoff of 500 eV and the PAW files Ge_d, O_GW_new and Si. Each run began with a rough one in PBEsol. The form and spin that it starts from were the lowest at this charge in HSE06, in a search of many sites, shapes and spins in our DFT code, on an earlier build, in which this charge is stable for some Fermi levels. That leaves out states whose carrier spreads into the host's bands. Such a search misses a lower form in about 4% of cases. r²SCAN relaxed that start, and moved the light atom (Si#1) by ±0.02 Å along three axes. The other force constants began as the perfect supercell's in r²SCAN, with guessed springs for new bonds. Those that a local mode needs were then calculated, by further moves along it, until at least 95% of it lay along calculated moves. That analysis is by our own code. To compare methods, the screened hybrid HSE06 and the GGAs PBEsol and RPBE were each set to relax the defect in that cell, and to move it there along the highest of those modes, up to three (only the highest of a degenerate set), allowing for a small change in their shape. All keep that one lattice. Each method's own would change its values. There is no dispersion term, spin–orbit coupling, temperature or zero-point expansion of the lattice.", "lab_check": "For modes of heavier atoms, r²SCAN passed a check against 45 measured lines in semiconductors, with none in an oxide. It found no mode for one. Its harmonic values of the rest were 2.0% off on average and 9% at worst, and its changes between defects in one host were 8% off, with the right sign in 269 of the 270 that were over 3%. HSE06 was about 2% off, and PBEsol and RPBE 3 to 4% too low. Over both H and heavier atoms, 45 isotope shifts were 4.6% off. Most of the measured lines were read in abstracts, reviews and tables, and no mode in a gap of the host's bands was among them.", "known_error": "In 95 defects in oxides, nitrides and other crystals with wide gaps, a cell of about twice this size changed local modes by 0.5% on average and 2.6% at most, but for one that relaxed otherwise. A 2×2×2 k-mesh changed those of about 120 defects by 0.2% on average and 3% at most. Harder PAW files at 950 eV changed 115 defects' modes by 0.5% on average and 7% at most. Moving every atom changed three defects' by at most 0.2%. A mode near a band's edge can count as local in one cell and not in another, and one can be missed if it's weakly localised, above all in a gap, or if it lies mostly on a displaced neighbour. Under 1,000 cm⁻¹ HSE06's values, which come from its forces, are now and then rough. ", "definitions": "A local mode here lies outside the perfect crystal's phonon bands (over 1% above their top, or in a gap and 2.5% clear of them), and has at least 30% of its kinetic energy on the light atoms and their neighbours. The defect's other atoms may have modes of their own, which are given apart, and only where they were calculated and lie over 2% above the bands. The point group is that of the atoms within about 3 Å of the defect, to 0.05 Å. Modes that it makes degenerate are given as one, at their mean, since the cell's shape and its k-points can split them, and can lower the point group too. Wavenumbers are harmonic unless they're called anharmonic, and are for each element's commonest isotope. Whether a mode shows in infrared absorption or Raman scattering isn't calculated. A light atom's force constants and own wavenumbers are with every other atom held, along its three principal axes, and aren't lines of a spectrum. Its quartiles are those of the wavenumbers among which its kinetic energy along that axis is shared once all atoms move. Inside the host's bands these are rough, since they rest mostly on the perfect crystal's force constants, and are no sharp lines. A small v is a vacancy.", "notes": ["The perfect host's force constants were calculated with the PAW file Ge_d_GW in place of Ge_d."], "structure_in_r²SCAN": {"shape": "One Si lies on a 4-fold site of Ge, with 4 O at 1.62 to 1.63 Å.", "point_group": "C2", "atoms_Å": {"Si#1": "0.000 0.000 0.000", "O#2": "-0.578 1.430 0.510", "O#3": "1.531 0.206 -0.503", "O#4": "-0.838 -0.582 -1.270", "O#5": "-0.093 -1.021 1.267", "Ge#6": "2.450 -0.414 -1.854", "Ge#7": "-2.468 -0.390 -1.851", "Ge#8": "-1.568 1.916 1.865", "Ge#9": "0.895 -2.331 1.846"}, "largest_force_left_eV/Å": 0.006}, "electrons_in_r²SCAN": {"net_spin_μB": 0, "least_gap_within_one_spin_at_the_k_point_eV": 4.66, "energies_of_other_net_spins_above_it_unrelaxed_eV": {"2 μB": 4.64}}, "top_of_the_host's_phonon_bands_in_r²SCAN": "985 cm⁻¹, from the force constants of a perfect cell of 126 sites. Those lack the long-range field of the longest longitudinal optical waves, which may lie higher, or in a gap. Without that field a gap among the optical bands can also close, and a mode in it then isn't listed.", "local_modes": [{"r²SCAN_wavenumber_cm⁻¹": 1028, "degeneracy": 1, "lies": "4% above the host's phonon bands, but so near them that the longest longitudinal optical waves, which the cell lacks, may reach it", "shares_of_its_kinetic_energy": {"Si#1": 0.24, "O#2": 0.19, "O#3": 0.16, "O#4": 0.14, "O#5": 0.1}, "moves_for_a_longest_of_1": {"Si#1": "0.32 -0.24 -0.74", "O#2": "-0.45 0.73 0.51", "O#3": "-0.78 0.02 0.46", "O#4": "0.62 0.16 0.56", "O#5": "0.14 -0.53 0.48"}, "changes_of_bonds_with_those_moves": {"Si#1–O#2": 1.53, "Si#1–O#3": -1.38, "Si#1–O#4": -1.31, "Si#1–O#5": 1.13}, "direction_of_Si#1's_move": "29° from the c axis", "isotopes_in_r²SCAN": [{"change": "³⁰Si in place of ²⁸Si at Si#1", "wavenumber_cm⁻¹": 1020, "shift_cm⁻¹": -8.1}], "by_method_cm⁻¹": {"r²SCAN": 1028, "HSE06": 1050, "PBEsol": 999, "RPBE": 978}, "methods'_range_as_%_of_their_mean": 7.1}, {"r²SCAN_wavenumber_cm⁻¹": 1019, "degeneracy": 1, "lies": "3% above the host's phonon bands, but so near them that the longest longitudinal optical waves, which the cell lacks, may reach it", "shares_of_its_kinetic_energy": {"O#4": 0.32, "O#3": 0.23, "Si#1": 0.21, "O#5": 0.03}, "moves_for_a_longest_of_1": {"Si#1": "0.57 0.00 0.21", "O#2": "-0.12 0.16 0.12", "O#3": "-0.71 0.05 0.45", "O#4": "-0.75 -0.18 -0.63", "O#5": "-0.06 0.21 -0.17"}, "changes_of_bonds_with_those_moves": {"Si#1–O#2": 0.35, "Si#1–O#3": -1.27, "Si#1–O#4": 1.4, "Si#1–O#5": -0.39}, "direction_of_Si#1's_move": "69° from the c axis", "isotopes_in_r²SCAN": [{"change": "³⁰Si in place of ²⁸Si at Si#1", "wavenumber_cm⁻¹": 1012, "shift_cm⁻¹": -6.9}], "by_method_cm⁻¹": {"r²SCAN": 1019, "HSE06": 1042, "PBEsol": 988, "RPBE": 966}, "methods'_range_as_%_of_their_mean": 7.6}, {"r²SCAN_wavenumber_cm⁻¹": 1018, "degeneracy": 1, "lies": "3% above the host's phonon bands, but so near them that the longest longitudinal optical waves, which the cell lacks, may reach it", "shares_of_its_kinetic_energy": {"O#2": 0.3, "O#5": 0.24, "Si#1": 0.2, "O#3": 0.08}, "moves_for_a_longest_of_1": {"Si#1": "-0.05 -0.59 0.16", "O#2": "-0.47 0.69 0.54", "O#3": "0.43 -0.03 -0.28", "O#4": "0.06 0.02 0.07", "O#5": "-0.19 0.66 -0.57"}, "changes_of_bonds_with_those_moves": {"Si#1–O#2": 1.4, "Si#1–O#3": 0.65, "Si#1–O#4": -0.2, "Si#1–O#5": -1.34}, "isotopes_in_r²SCAN": [{"change": "³⁰Si in place of ²⁸Si at Si#1", "wavenumber_cm⁻¹": 1011, "shift_cm⁻¹": -7.0}], "by_method_cm⁻¹": {"r²SCAN": 1018, "HSE06": 1041, "PBEsol": 989, "RPBE": 970}, "methods'_range_as_%_of_their_mean": 7.0}, {"r²SCAN_wavenumber_cm⁻¹": 1012, "degeneracy": 1, "lies": "3% above the host's phonon bands, but so near them that the longest longitudinal optical waves, which the cell lacks, may reach it", "motion": "It's mostly a motion of other atoms, with under a tenth of its kinetic energy on Si#1.", "shares_of_its_kinetic_energy": {"O#5": 0.33, "O#4": 0.23, "O#3": 0.22, "O#2": 0.17}, "moves_for_a_longest_of_1": {"Si#1": "-0.01 0.07 -0.03", "O#2": "-0.36 0.49 0.39", "O#3": "0.68 -0.08 -0.44", "O#4": "-0.64 -0.13 -0.53", "O#5": "0.24 -0.74 0.63", "Ge#6": "-0.05 0.03 0.06", "Ge#7": "0.08 0.00 0.03", "Ge#8": "0.05 -0.02 -0.06", "Ge#9": "-0.05 0.07 -0.03"}, "changes_of_bonds_with_those_moves": {"Si#1–O#2": 0.63, "Si#1–O#3": 0.76, "Si#1–O#4": 0.78, "Si#1–O#5": 1.01}}, {"r²SCAN_wavenumber_cm⁻¹": 673, "degeneracy": 1, "lies": "in the gap between the host's phonon bands, from 613 to 855 cm⁻¹", "shares_of_its_kinetic_energy": {"Si#1": 0.34, "O#2": 0.16, "O#3": 0.15, "O#5": 0.1, "O#4": 0.07, "Ge#6": 0.04, "Ge#8": 0.04, "Ge#9": 0.04, "Ge#7": 0.02}, "moves_for_a_longest_of_1": {"Si#1": "-0.50 -0.86 0.06", "O#2": "0.47 0.41 -0.66", "O#3": "0.09 0.60 0.66", "O#4": "-0.46 0.39 -0.02", "O#5": "0.67 -0.27 -0.03", "Ge#6": "0.10 -0.09 -0.17", "Ge#7": "0.15 -0.04 0.06", "Ge#8": "-0.13 0.03 0.16", "Ge#9": "-0.14 0.13 -0.06"}, "changes_of_bonds_with_those_moves": {"Si#1–O#2": 0.55, "Si#1–O#3": 0.55, "Si#1–O#4": -0.41, "Si#1–O#5": -0.51}, "direction_of_Si#1's_move": "87° from the c axis", "isotopes_in_r²SCAN": [{"change": "³⁰Si in place of ²⁸Si at Si#1", "wavenumber_cm⁻¹": 665, "shift_cm⁻¹": -7.7}]}, {"r²SCAN_wavenumber_cm⁻¹": 661, "degeneracy": 1, "lies": "in the gap between the host's phonon bands, from 613 to 855 cm⁻¹", "shares_of_its_kinetic_energy": {"Si#1": 0.34, "O#4": 0.22, "O#5": 0.2, "Ge#7": 0.07, "Ge#9": 0.07}, "moves_for_a_longest_of_1": {"Si#1": "0.04 0.04 0.94", "O#2": "-0.14 0.22 0.03", "O#3": "-0.28 -0.06 -0.05", "O#4": "0.89 -0.37 -0.27", "O#5": "0.71 -0.55 -0.28", "Ge#6": "0.06 -0.01 -0.03", "Ge#7": "-0.25 0.05 -0.07", "Ge#8": "0.06 -0.05 -0.05", "Ge#9": "-0.17 0.18 -0.07"}, "changes_of_bonds_with_those_moves": {"Si#1–O#4": 0.65, "Si#1–O#5": -0.62}, "direction_of_Si#1's_move": "3° from the c axis", "isotopes_in_r²SCAN": [{"change": "³⁰Si in place of ²⁸Si at Si#1", "wavenumber_cm⁻¹": 654, "shift_cm⁻¹": -7.7}]}, {"r²SCAN_wavenumber_cm⁻¹": 635, "degeneracy": 1, "lies": "in the gap between the host's phonon bands, from 613 to 855 cm⁻¹, but so near them that the longest longitudinal optical waves, which the cell lacks, may reach it", "shares_of_its_kinetic_energy": {"Si#1": 0.32, "O#2": 0.2, "O#3": 0.19, "Ge#8": 0.09, "Ge#6": 0.09}, "moves_for_a_longest_of_1": {"Si#1": "0.83 -0.49 -0.03", "O#2": "0.33 0.23 -0.92", "O#3": "-0.02 -0.39 -0.91", "O#4": "0.07 0.15 0.08", "O#5": "-0.10 -0.14 0.08", "Ge#6": "-0.16 0.11 0.25", "Ge#7": "-0.06 -0.01 -0.08", "Ge#8": "-0.17 0.08 0.25", "Ge#9": "-0.02 0.06 -0.08"}, "changes_of_bonds_with_those_moves": {"Si#1–O#2": 0.53, "Si#1–O#3": -0.52}, "direction_of_Si#1's_move": "88° from the c axis", "isotopes_in_r²SCAN": [{"change": "³⁰Si in place of ²⁸Si at Si#1", "wavenumber_cm⁻¹": 629, "shift_cm⁻¹": -6.7}]}, {"r²SCAN_wavenumber_cm⁻¹": 397, "degeneracy": 1, "lies": "in the gap between the host's phonon bands, from 330 to 444 cm⁻¹", "shares_of_its_kinetic_energy": {"O#3": 0.21, "O#2": 0.21, "Si#1": 0.19, "O#4": 0.09, "O#5": 0.09, "Ge#9": 0.03, "Ge#7": 0.03}, "moves_for_a_longest_of_1": {"Si#1": "0.52 -0.30 0.38", "O#2": "-0.57 -0.81 0.16", "O#3": "0.43 0.89 0.18", "O#4": "-0.12 0.44 0.46", "O#5": "-0.44 -0.12 0.44", "Ge#6": "-0.01 -0.08 -0.08", "Ge#7": "-0.16 -0.01 -0.06", "Ge#8": "0.07 0.05 -0.08", "Ge#9": "-0.08 0.14 -0.06"}, "changes_of_bonds_with_those_moves": {"Si#1–O#2": -0.13, "Si#1–O#3": 0.13}, "isotopes_in_r²SCAN": [{"change": "³⁰Si in place of ²⁸Si at Si#1", "wavenumber_cm⁻¹": 395, "shift_cm⁻¹": -2.7}]}, {"r²SCAN_wavenumber_cm⁻¹": 376, "degeneracy": 1, "lies": "in the gap between the host's phonon bands, from 330 to 444 cm⁻¹", "shares_of_its_kinetic_energy": {"O#5": 0.22, "O#4": 0.22, "O#2": 0.17, "O#3": 0.14, "Si#1": 0.1}, "moves_for_a_longest_of_1": {"Si#1": "0.24 0.46 0.01", "O#2": "-0.39 0.49 -0.60", "O#3": "0.57 -0.10 0.57", "O#4": "-0.43 -0.34 0.83", "O#5": "-0.11 -0.55 -0.83", "Ge#6": "-0.07 -0.04 -0.08", "Ge#7": "-0.05 0.02 -0.06", "Ge#8": "0.00 -0.09 0.08", "Ge#9": "0.05 -0.05 0.07"}, "isotopes_in_r²SCAN": [{"change": "³⁰Si in place of ²⁸Si at Si#1", "wavenumber_cm⁻¹": 374, "shift_cm⁻¹": -1.4}]}, {"r²SCAN_wavenumber_cm⁻¹": 370, "degeneracy": 1, "lies": "in the gap between the host's phonon bands, from 330 to 444 cm⁻¹", "shares_of_its_kinetic_energy": {"O#3": 0.17, "O#4": 0.15, "Si#1": 0.14, "O#2": 0.14, "O#5": 0.14, "Ge#6": 0.04, "Ge#8": 0.04, "Ge#9": 0.03, "Ge#7": 0.03}, "moves_for_a_longest_of_1": {"Si#1": "0.39 -0.19 -0.56", "O#2": "0.46 -0.54 0.59", "O#3": "0.76 -0.12 0.64", "O#4": "0.15 -0.90 -0.23", "O#5": "0.82 0.31 -0.26", "Ge#6": "-0.22 0.00 0.06", "Ge#7": "-0.19 0.04 -0.06", "Ge#8": "-0.11 0.18 0.07", "Ge#9": "-0.14 0.14 -0.05"}, "changes_of_bonds_with_those_moves": {"Si#1–O#4": 0.13, "Si#1–O#5": -0.11}, "isotopes_in_r²SCAN": [{"change": "³⁰Si in place of ²⁸Si at Si#1", "wavenumber_cm⁻¹": 369, "shift_cm⁻¹": -1.9}]}], "light_atoms_in_r²SCAN": [{"atom": "Si#1", "neighbours_Å": {"O#2": 1.624, "O#3": 1.625, "O#4": 1.629, "O#5": 1.63}, "principal_axes": [{"axis": "-0.60 0.36 0.71", "force_constant_eV/Å²": 48.6, "own_wavenumber_cm⁻¹": 687, "quartiles_cm⁻¹": [370, 640, 900]}, {"axis": "0.65 -0.29 0.70", "force_constant_eV/Å²": 44.1, "own_wavenumber_cm⁻¹": 654, "quartiles_cm⁻¹": [400, 640, 660]}, {"axis": "-0.46 -0.89 0.06", "force_constant_eV/Å²": 42.7, "own_wavenumber_cm⁻¹": 644, "quartiles_cm⁻¹": [210, 670, 670]}]}], "bonds_by_method_Å": {"mean from Si#1 to O#2, O#3, O#4 and O#5": {"r²SCAN": 1.627, "HSE06": 1.622, "PBEsol": 1.636, "RPBE": 1.643}}, "host_crystal": {"primitive_cell_Å": ["4.9873 0.0000 0.0000", "-2.4936 4.3191 0.0000", "0.0000 0.0000 5.6746"], "supercell_matrices": {"72 sites": [[-1, -2, -1], [1, 2, -1], [2, 0, 1]]}}, "run_times": ["r²SCAN relaxation, force constants and local modes, in VASP, in the small cell (72 atoms): 4,819 s on 16 vCPUs (AMD EPYC).", "HSE06 relaxation and displacements, in VASP, in the small cell (72 atoms): 3,155 s on 32 vCPUs (Intel Xeon).", "PBEsol relaxation and displacements, in VASP, in the small cell (72 atoms): 650 s on 16 vCPUs (AMD EPYC).", "RPBE relaxation and displacements, in VASP, in the small cell (72 atoms): 703 s on 16 vCPUs (Intel Xeon).", "r²SCAN single point at another spin, in VASP, in the small cell (72 atoms): 240 s on 16 vCPUs (AMD EPYC)."]}